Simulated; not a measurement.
{"property": "segregation of a dopant, solute or vacancy to a planar fault", "host": "SiC", "host_structure": "zinc-blende", "fault": "coherent twin boundary on (1 1 1)", "guest": "Zr on a site of Si, neutral", "series": ["Guests on sites of Si at the coherent twin boundary on (1 1 1) in zinc-blende SiC"], "definition": "A segregation energy is that of the cell with the guest at a site, less that with it at the reference, 8.5 Å from the fault's middle. A negative one means that the fault binds the guest. The twin is a rotated one, which keeps the crystal's polarity. The record is for this charge alone, which needn't be the stable one.", "method": "r²SCAN, with plane waves and PAW, in a fixed periodic cell of 336 sites, in which the faults lie 18 Å apart and the guest 10.7 Å from its images. The learned potential PET-MAD, which knows no charge, relaxed 24 starts, with the guest or its neighbours pushed off each site. r²SCAN relaxed every atom, from each ideal site, shaken and without symmetry. The plane waves faded out smoothly about a cutoff of 390 eV, with Gaussian smearing of 0.01 eV, and energies are taken to zero width. The k-mesh was 2×2×1, shifted off Γ. The DFT code's search for lower electronic states ran on each final structure, and included magnetic ones. HSE06 and PBEsol repeated the main sites as single points on r²SCAN's structures, at 390 and 390 eV. The structures were scaled by 1.000 for PBEsol, which brings the pure host to that functional's own volume. There is no spin–orbit coupling, and no vibration or temperature. Neighbours are listed out to 2.30 Å, or to 1.22 times the nearest one's distance if that is more.", "known_errors": "No segregation energy has been checked against a measurement. Wider or longer cells moved ten guests' energies by 0.003 eV (3%) on average, and at most by 0.019. A search with about three times the starts, and harder shakes, changed one of 32 cases drawn at random by over 0.01 eV: an interstitial H, by 0.08. None of those guests had a lone pair.", "segregation_energy_on_the_site_nearest_the_fault's_middle_eV": {"r2SCAN": 0.028, "HSE06": 0.017, "PBEsol": 0.05}, "agreement": "The methods agree on the sign. They span 0.033, or 104% of their mean size.", "lowest_site_near_the_fault": {"height_ang": 1.57, "segregation_energy_eV": {"r2SCAN": -0.204, "HSE06": -0.21, "PBEsol": -0.157}}, "sites": [{"height_ang": -0.95, "segregation_energy_eV": {"r2SCAN": 0.028, "HSE06": 0.017, "PBEsol": 0.05}, "r2SCAN": {"without_the_guest": {"stacking": "hexagonal", "neighbours_ang": "3 C at 1.888, 1 C at 1.893", "bader_charge_e": 2.88}, "neighbours_ang": "1 C at 2.103, 3 C at 2.109", "move_off_the_site_ang": 0.0, "bader_charge_e": 2.03, "gap_on_a_mesh_that_misses_the_band_edges_eV": 2.28}}, {"height_ang": 1.57, "segregation_energy_eV": {"r2SCAN": -0.204, "HSE06": -0.21, "PBEsol": -0.157}, "r2SCAN": {"without_the_guest": {"stacking": "cubic", "neighbours_ang": "4 C at 1.885", "bader_charge_e": 2.9}, "neighbours_ang": "3 C at 2.110, 1 C at 2.135", "move_off_the_site_ang": 0.07, "bader_charge_e": 2.06, "gap_on_a_mesh_that_misses_the_band_edges_eV": 2.3}}, {"height_ang": -3.47, "segregation_energy_eV": {"r2SCAN": -0.004}, "r2SCAN": {"without_the_guest": {"stacking": "cubic", "neighbours_ang": "4 C at 1.886", "bader_charge_e": 2.89}, "neighbours_ang": "3 C at 2.106, 1 C at 2.111", "move_off_the_site_ang": 0.01, "bader_charge_e": 2.03, "gap_on_a_mesh_that_misses_the_band_edges_eV": 2.28}}, {"height_ang": 4.09, "segregation_energy_eV": {"r2SCAN": 0.014}, "r2SCAN": {"without_the_guest": {"stacking": "cubic", "neighbours_ang": "4 C at 1.886", "bader_charge_e": 2.89}, "neighbours_ang": "3 C at 2.107, 1 C at 2.112", "move_off_the_site_ang": 0.0, "bader_charge_e": 2.02, "gap_on_a_mesh_that_misses_the_band_edges_eV": 2.29}}, {"height_ang": 6.6, "segregation_energy_eV": {"r2SCAN": 0.003}, "r2SCAN": {"without_the_guest": {"stacking": "cubic", "neighbours_ang": "4 C at 1.886", "bader_charge_e": 2.89}, "neighbours_ang": "3 C at 2.106, 1 C at 2.112", "move_off_the_site_ang": 0.01, "bader_charge_e": 2.02, "gap_on_a_mesh_that_misses_the_band_edges_eV": 2.29}}, {"height_ang": -8.5, "role": "the reference", "stands_at_eV": 0.0, "r2SCAN": {"without_the_guest": {"stacking": "cubic", "neighbours_ang": "4 C at 1.886", "bader_charge_e": 2.89}, "neighbours_ang": "3 C at 2.107, 1 C at 2.112", "move_off_the_site_ang": 0.01, "bader_charge_e": 2.02, "gap_on_a_mesh_that_misses_the_band_edges_eV": 2.29}}], "change_in_the_fault's_energy_for_each_percent_of_those_sites_mJ_per_m2": {"about": "It's an estimate for dilute guests spread at random, with no segregation. One part sums the energies on the 4 atomic planes of Si nearest the fault, and is uncertain by about 0.4, from the reference alone. The other is from the fault's own stress, as each per cent changes the lattice by +0.176%, taken as alike along all axes.", "r2SCAN": -2.2, "its_parts": {"from_the_sites": -3.2, "from_the_lattice": 1.0}}, "relaxation_volume_at_the_reference_from_the_cell's_pressure_r2SCAN_ang3": 10.9, "clean_fault_r2SCAN": {"energy_mJ_per_m2": -2.4, "expansion_along_the_normal_ang": 0.007, "volume_for_each_site_ang3": 10.34}, "perfect_crystal_r2SCAN": {"space_group": "F-43m (216)", "unstrained_cell_to_which_the_indices_refer": {"a_ang": 4.356, "b_ang": 4.356, "c_ang": 4.356, "alpha": 90.0, "beta": 90.0, "gamma": 90.0}, "bulk_modulus_at_fixed_shape_and_sites_GPa": 227, "unstrained_gap_eV": 1.72}, "structures_r2SCAN": {"about": "The atoms are those nearest the guest, in Å from it, with z along the fault's normal.", "cell_ang": [[9.241, -5.336, 0.0], [0.0, 10.671, 0.0], [0.0, 0.0, 35.227]], "at_a_height_of_-0.95_ang": ["Zr 0.000 0.000 0.000", "C 0.000 0.000 2.103", "C 1.719 0.992 -0.712", "C 0.000 -1.985 -0.712", "C -1.719 0.992 -0.712", "Si 1.578 2.699 -0.010", "Si 3.126 0.017 -0.010", "Si -1.548 -2.716 -0.010", "Si 1.548 -2.716 -0.010", "Si -3.126 0.017 -0.010", "Si -1.578 2.699 -0.010", "Si 1.558 0.900 2.570", "Si 0.000 -1.800 2.570", "Si -1.559 0.900 2.570", "Si 1.573 0.908 -2.560", "Si 0.000 -1.816 -2.560", "Si -1.573 0.908 -2.560"], "at_the_reference": ["Zr 0.000 0.000 0.000", "C 1.717 0.991 -0.713", "C 0.000 -1.982 -0.713", "C -1.717 0.991 -0.713", "C 0.000 0.000 2.112", "Si 1.572 2.701 -0.014", "Si 3.125 0.011 -0.014", "Si -1.553 -2.712 -0.014", "Si 1.553 -2.712 -0.014", "Si -3.125 0.011 -0.014", "Si -1.572 2.701 -0.014", "Si 1.556 -0.898 2.563", "Si -1.556 -0.898 2.563", "Si 0.000 1.797 2.563", "Si 1.572 0.908 -2.562", "Si -1.572 0.908 -2.561", "Si 0.000 -1.815 -2.562"]}, "run_times": ["r²SCAN relaxation of the perfect crystal, in the DFT code (2 atoms): 8 s on 8 vCPUs (AMD EPYC).", "r²SCAN relaxation of a fault, with single points of it and of the perfect crystal, in the DFT code (28 atoms): 40 s on 16 vCPUs (AMD EPYC).", "a search of a guest's sites and forms on the learned potential PET-MAD (336 atoms): 149 s on 16 vCPUs (Intel Xeon).", "r²SCAN runs of the wide cell without a guest, in the DFT code, 2 runs (336 atoms): 33 to 84 s each on 16 vCPUs (AMD EPYC, Intel Xeon).", "r²SCAN relaxation and single point of a guest at one site, in the DFT code, 6 runs (336 atoms): 350 to 1,563 s each on 16 vCPUs (Intel Xeon, Intel Xeon 6975P-C).", "HSE06 single points on r²SCAN's structures, in the DFT code (336 atoms): 52 s on one H100.", "PBEsol search for the perfect crystal's volume, in the DFT code (2 atoms): 3 s on 8 vCPUs (AMD EPYC).", "PBEsol single points on r²SCAN's structures, in the DFT code, 3 runs (336 atoms): 167 to 306 s each on 16 vCPUs (Intel Xeon)."]}